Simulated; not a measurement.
{"series": "W at the grain boundaries of Mo (bcc)", "what_changes": "the boundary", "about": "These values are gathered from the members' own records, and the series may have further members that aren't given here. A pair of members is compared in the methods that have both. The methods disagree on it if two put it in opposite orders, each by more than any stated margin, and it's otherwise too close to tell if one is within that margin. Signs are counted likewise. A percentage is null where the mean size is within the margin. Agreement between methods doesn't show that they're right.", "quantities": [{"quantity": "segregation energy, in eV: the guest's lowest form at the boundary less its lowest in the bulk, so negative where it's bound", "methods_and_checks": ["r²SCAN relaxations, from a learned potential's search, with the other methods as single points on those structures, scaled to their own lattices. They're at 0 K, with one guest in a small periodic cell. In our tests on 14 cases in metals, twice the area moved the lowest segregation energy by 0.04 eV on average (6% of the mean size, and at most 0.20 eV), and the change in the work of separation by 0.05 eV on average (5% of the mean size, and at most 0.39 eV). Harder searches on other potentials found a form over 0.05 eV lower, in the bulk or at the boundary, in none of 40 random cases, and on the faces in 1 of 40. This sort missed its lab check, of segregation energies in metals. Differences between guests' enthalpies in one metal were off by 0.43 eV, or 139% of their measured size. The median of three of our higher-energy boundaries stood for a polycrystal. Ours is the lowest site's energy at 0 K, while a measurement is made hot, and averages over many sites."], "members": [{"member": "Σ3 (112)[1-10] symmetric tilt boundary", "r²SCAN": 0.01, "PBEsol": 0.01, "RPBE": 0.01}, {"member": "Σ3 (110) twist boundary", "r²SCAN": 0.01, "PBEsol": 0.01, "RPBE": 0.01}, {"member": "Σ5 (310)[001] symmetric tilt boundary", "r²SCAN": 0.02, "PBEsol": 0.02, "RPBE": 0.02}, {"member": "Σ13 (431)[-111] symmetric tilt boundary", "r²SCAN": 0.02, "PBEsol": 0.02, "RPBE": 0.02}, {"member": "Σ11 (332)[1-10] symmetric tilt boundary", "r²SCAN": 0.01, "PBEsol": 0.01, "RPBE": 0.01}, {"member": "Σ13 (510)[001] symmetric tilt boundary", "r²SCAN": 0.03, "PBEsol": 0.03, "RPBE": 0.03}, {"member": "Σ7 (321)[-111] symmetric tilt boundary", "r²SCAN": 0.03, "PBEsol": 0.03, "RPBE": 0.02}, {"member": "Σ3 (111)[1-10] symmetric tilt boundary", "r²SCAN": 0.0, "PBEsol": 0.0, "RPBE": 0.0}, {"member": "Σ11 (113)[1-10] symmetric tilt boundary", "r²SCAN": 0.01, "PBEsol": 0.01, "RPBE": 0.01}, {"member": "Σ17 (530)[001] symmetric tilt boundary", "r²SCAN": 0.03, "PBEsol": 0.03, "RPBE": 0.03}, {"member": "Σ9 (114)[1-10] symmetric tilt boundary", "r²SCAN": 0.01, "PBEsol": 0.01, "RPBE": 0.01}, {"member": "Σ19 (116)[1-10] symmetric tilt boundary", "r²SCAN": 0.0, "PBEsol": 0.0, "RPBE": 0.0}, {"member": "Σ5 (210)[001] symmetric tilt boundary", "r²SCAN": -0.01, "PBEsol": -0.01, "RPBE": -0.01}, {"member": "Σ9 (221)[1-10] symmetric tilt boundary", "r²SCAN": 0.0, "PBEsol": 0.0, "RPBE": 0.0}, {"member": "Σ5 (001) twist boundary", "r²SCAN": 0.03, "PBEsol": 0.03, "RPBE": 0.03}], "agreement": {"margin": 0.05, "all methods": {"on_each_member's_sign": {"agree": 0, "disagree": 0, "too_close_to_tell": 15}, "on_each_pair's_order": {"agree": 0, "disagree": 0, "too_close_to_tell": 105}}, "PBEsol against r²SCAN": {"on_each_member's_sign": {"agree": 0, "disagree": 0, "too_close_to_tell": 15}, "on_each_pair's_order": {"agree": 0, "disagree": 0, "too_close_to_tell": 105}, "mean_difference": 0.0, "mean_absolute_difference_as_percent_of_the_mean_size": null, "mean_absolute_difference_in_changes_between_members_as_percent_of_their_mean_size": null}, "RPBE against r²SCAN": {"on_each_member's_sign": {"agree": 0, "disagree": 0, "too_close_to_tell": 15}, "on_each_pair's_order": {"agree": 0, "disagree": 0, "too_close_to_tell": 105}, "mean_difference": -0.000667, "mean_absolute_difference_as_percent_of_the_mean_size": null, "mean_absolute_difference_in_changes_between_members_as_percent_of_their_mean_size": null}}}, {"quantity": "change in the ideal work of separation, in eV for each guest, when the boundary is parted into two free faces, with the guest in its lowest form on or just under either face", "methods_and_checks": ["r²SCAN relaxations, from a learned potential's search, with the other methods as single points on those structures, scaled to their own lattices. They're at 0 K, with one guest in a small periodic cell. In our tests on 14 cases in metals, twice the area moved the lowest segregation energy by 0.04 eV on average (6% of the mean size, and at most 0.20 eV), and the change in the work of separation by 0.05 eV on average (5% of the mean size, and at most 0.39 eV). Harder searches on other potentials found a form over 0.05 eV lower, in the bulk or at the boundary, in none of 40 random cases, and on the faces in 1 of 40. This sort passed its lab check, of the sign of a guest's effect on cohesion in metals. Most of those measurements are loose, and the size of the change is unchecked."], "members": [{"member": "Σ3 (112)[1-10] symmetric tilt boundary", "r²SCAN": 0.0, "PBEsol": 0.01, "RPBE": 0.0}, {"member": "Σ3 (110) twist boundary", "r²SCAN": 0.0, "PBEsol": 0.0, "RPBE": 0.0}, {"member": "Σ5 (310)[001] symmetric tilt boundary", "r²SCAN": -0.02, "PBEsol": -0.02, "RPBE": -0.02}, {"member": "Σ13 (431)[-111] symmetric tilt boundary", "r²SCAN": -0.01, "PBEsol": -0.01, "RPBE": -0.01}, {"member": "Σ11 (332)[1-10] symmetric tilt boundary", "r²SCAN": 0.0, "PBEsol": 0.0, "RPBE": 0.0}, {"member": "Σ13 (510)[001] symmetric tilt boundary", "r²SCAN": -0.03, "PBEsol": -0.03, "RPBE": -0.03}, {"member": "Σ7 (321)[-111] symmetric tilt boundary", "r²SCAN": -0.02, "PBEsol": -0.02, "RPBE": -0.02}, {"member": "Σ3 (111)[1-10] symmetric tilt boundary", "r²SCAN": 0.03, "PBEsol": 0.04, "RPBE": 0.04}, {"member": "Σ11 (113)[1-10] symmetric tilt boundary", "r²SCAN": -0.02, "PBEsol": -0.02, "RPBE": -0.02}, {"member": "Σ17 (530)[001] symmetric tilt boundary", "r²SCAN": -0.02, "PBEsol": -0.01, "RPBE": -0.02}, {"member": "Σ9 (114)[1-10] symmetric tilt boundary", "r²SCAN": -0.03, "PBEsol": -0.03, "RPBE": -0.02}, {"member": "Σ19 (116)[1-10] symmetric tilt boundary", "r²SCAN": 0.0, "PBEsol": 0.0, "RPBE": 0.0}, {"member": "Σ5 (210)[001] symmetric tilt boundary", "r²SCAN": 0.01, "PBEsol": 0.01, "RPBE": 0.01}, {"member": "Σ9 (221)[1-10] symmetric tilt boundary", "r²SCAN": 0.01, "PBEsol": 0.01, "RPBE": 0.01}, {"member": "Σ5 (001) twist boundary", "note": "The host's moves on the faces count from a stored cell, which moves by up to 0.5 Å with no guest.", "r²SCAN": -0.02, "PBEsol": -0.01, "RPBE": -0.02}], "agreement": {"margin": 0.05, "all methods": {"on_each_member's_sign": {"agree": 0, "disagree": 0, "too_close_to_tell": 15}, "on_each_pair's_order": {"agree": 2, "disagree": 0, "too_close_to_tell": 103}}, "PBEsol against r²SCAN": {"on_each_member's_sign": {"agree": 0, "disagree": 0, "too_close_to_tell": 15}, "on_each_pair's_order": {"agree": 2, "disagree": 0, "too_close_to_tell": 103}, "mean_difference": 0.00267, "mean_absolute_difference_as_percent_of_the_mean_size": null, "mean_absolute_difference_in_changes_between_members_as_percent_of_their_mean_size": null}, "RPBE against r²SCAN": {"on_each_member's_sign": {"agree": 0, "disagree": 0, "too_close_to_tell": 15}, "on_each_pair's_order": {"agree": 2, "disagree": 0, "too_close_to_tell": 103}, "mean_difference": 0.00133, "mean_absolute_difference_as_percent_of_the_mean_size": null, "mean_absolute_difference_in_changes_between_members_as_percent_of_their_mean_size": null}}}]}